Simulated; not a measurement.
{"formula": "Fr2Rb3AtO6", "space_group": "C2/m", "property": "Bader charges", "method": {"name": "r²SCAN, with Bader's analysis of the density", "program": "our DFT code", "known_error": "In our tests on over 100 crystals, our DFT code's and VASP's mean charges of an element differed by 0.01 e in the median, and by about 0.3 e at most, in perchlorates, where our DFT code's match a calculation with all the electrons."}, "notes": ["A Bader charge is not an oxidation state: in a salt it's usually smaller, and in an alloy it also counts how the atoms share the space.", "Our own script averages the atoms' charges, and gives any maximum of the density on a bond between two like atoms of a non-metal or metalloid to those atoms.", "The values leave out spin–orbit coupling.", "The remaining notes are on the crystal's structure and ground state.", "Nearly all the compounds of At and Fr from which the hull is built are copies of like elements' compounds, so a missing competing phase is likelier than usual.", "Spin–orbit coupling, left out unless a result names it, is strong in At. In our r²SCAN tests it raised four astatides' formation energies by 0.2 eV per At atom, lowered KAtF₄'s by as much, and narrowed the astatides' gaps by up to 0.9 eV.", "The gap in r²SCAN is typically 20 to 30% too narrow, by our tests."], "structure": {"cell": {"a": 6.938, "b": 11.907, "c": 6.97, "beta": 112.59}, "sites": [["Fr", "4g", 0, 0.3229, 0], ["Rb", "2a", 0, 0, 0], ["Rb", "4h", 0, 0.1653, 0.5], ["At", "2d", 0, 0.5, 0.5], ["O", "4i", 0.3307, 0, 0.681], ["O", "8j", 0.1895, 0.3799, 0.6829]], "relaxed_in": "r²SCAN", "starting_structure": "a guess, made by putting other elements into another crystal's structure, with its cell estimated from like compounds, by learned potentials and a fit to DFT's volumes"}, "values": {"mean_charges_e": {"Fr": 0.85, "Rb": 0.84, "At": 3.21, "O": -1.24}, "mean_basin_volumes_Å3": {"Fr": 37.2, "Rb": 26.1, "At": 11.8, "O": 16.9}}, "ground_state": {"method": "r²SCAN", "program": "our DFT code", "energy_above_hull_meV_per_atom": 0, "magnetic_order": "none"}, "run_times": {"this_property": ["Our DFT code, r²SCAN single point with Bader charges (12 atoms, 160 k-points): 31 s on 4 vCPUs (Intel Xeon)."]}}